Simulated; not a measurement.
{"material": "R-3 ZnPdF₆(01-12) on Pnma YScO₃(110)", "family": "junctions of semiconductors and insulators", "design": {"substrate": "YScO3", "film": "ZnPdF6", "fit": 1}, "method": "One abrupt interface between two stoichiometric slabs in vacuum, at 0 K, with the film strained to the substrate. Indices are on the axes of each space group's standard setting. Each crystal was relaxed beforehand in r²SCAN+rVV10 in VASP. The learned potential PET-MAD ranked its faces and endings, and with D3 chose the arrangement, and but for magnetic metals and some other magnets set the film's thinning and inner displacements and each slab's far face, which DFT holds as they are. r²SCAN+rVV10 in our DFT code (PAW, 480 eV, dipole correction) relaxed up to 6 Å on each side of the interface, and the same atoms of each slab alone, for up to three pairs of endings. The values are those of the pair with the highest work of separation less the cost of its two cuts, which is the potential's less what the bare slabs gain in DFT. Band edges are those of the unstrained bulk crystals in HSE06, plus any spin–orbit shift from r²SCAN in VASP, lined up by the atoms' potentials in each slab's middle, and followed to the interface along any field there.", "check_against_measurements": {"summary": "The valence offsets were compared with published measurements on 103 pairs, whatever face was measured, and the conduction offsets on 40, many of them derived from measured gaps. They were 0.91 and 0.93 eV off (root mean square). Half of the valence offsets were within 0.38 eV, but 19 missed by over 1 eV, and the worst by 3.9 eV. Sorted afterwards, those with a face that is said to be made neutral by a partly filled plane, or with a warning of a field, did no better than predicting no change, and those with a gap of over 6 eV were about 1.2 eV off. The work and the dipole are unchecked. About a fifth of the library was added after this comparison: most of its magnets, ordered alloys and semimetals, every crystal of over 24 atoms, and those with Pr, Nd or a noble gas.", "properties": {"valence offset": {"bar": "missed, with a mean error in a change of 0.92 eV, against a bar of 0.35 and 1.76 for predicting no change", "least_change_taken_as_resolved": "0.95 eV"}, "conduction offset": {"bar": "missed, with a mean error in a change of 0.70 eV, against a bar of 0.35 and 1.42 for predicting no change", "least_change_taken_as_resolved": "0.95 eV"}}}, "known_limit": "Our DFT code often warns that a k-mesh, which is shifted off Γ, lacks the crystal's symmetry. For 107 bulk crystals with that warning, the HSE06 gaps were within 0.1 eV of VASP's. Its effect on the slabs is untested.", "warnings": ["Nothing tests how far the two crystals would react in time, or whether this interface could be grown. Other faces, endings or oxygen contents can give very different values."], "caution": "Some of these results are doubtful; see the notes after them.", "substrate": {"formula": "YScO3", "space_group": "Pnma", "lattice_lengths_A": [5.715, 7.888, 5.417], "face": "(110)", "cells_in_the_ending": 1, "outer_planes_before_relaxing": "Y, O₂ at 0.5 Å, O at 0.9 Å, Sc₂ at 1.5 Å (the cut goes through a plane of YO₃, and leaves it partly filled, with O₂)", "on_the_relaxed_bare_face": "each element's outermost atom lies at a depth of 0.0 Å for Y, 0.1 Å for O and 1.2 Å for Sc", "hse06_gap_eV": 6.3, "r2scan_rvv10_gap_without_spin_orbit_coupling_eV": 5.03, "spin_orbit_coupling_included": true, "bare_ionisation_energy_eV": 5.86, "bare_electron_affinity_eV": -0.44}, "film": {"formula": "ZnPdF6", "space_group": "R-3", "lattice_lengths_A": [4.864, 4.864, 13.649], "face": "(01-12)", "cells_in_the_ending": 1, "outer_planes_before_relaxing": "F, F₂ at 1.2 Å, ZnPd at 1.7 Å, F₂ at 2.3 Å (the cut goes through a plane of F₂, and leaves it partly filled, with F)", "on_the_relaxed_bare_face": "each element's outermost atom lies at a depth of 0.0 Å for F, 1.7 Å for Pd and 1.9 Å for Zn", "note": "The lattice lengths are the unstrained crystal's, and the bare levels the strained film's.", "hse06_gap_eV": 3.9, "r2scan_rvv10_gap_without_spin_orbit_coupling_eV": 2.19, "spin_orbit_coupling_included": true, "bare_ionisation_energy_eV": 10.96, "bare_electron_affinity_eV": 7.06}, "fit": "2 cells of ZnPdF₆(01-12) on 1 of YScO₃(110), with [01-1-1] along [001], in 52.8 Å² and 176 atoms; the film is strained by +1.3% and +0.1% in the plane and +0.0% along its normal", "values": {"valence_offset_eV": -2.15, "conduction_offset_eV": -4.55, "work_of_separation_J_per_m2": 1.7, "shortest_distance_across_A": 1.95, "interface_dipole_eV": 2.95, "alignment": "staggered (type II), with the lower conduction edge in ZnPdF₆ and the higher valence edge in YScO₃"}, "standard_errors": {}, "definitions": {"valence_offset_eV": "The film's valence edge less the substrate's.", "conduction_offset_eV": "The film's conduction edge less the substrate's.", "work_of_separation_J_per_m2": "The energy to part the interface into two relaxed slabs, with the film still strained.", "shortest_distance_across_A": "The shortest distance between an atom of the substrate and one of the film.", "interface_dipole_eV": "How far joining raises the film's levels against the substrate's, from where a common vacuum level puts them."}, "search": ["the learned potential PET-MAD, with D3's dispersion, relaxed 64 placings of 2 pairs of endings, and has a work of separation of 2.04 J/m² for this one", "YScO₃ ends, before relaxing and in one cell of its face, in Y, O₂ at 0.5 Å, O at 0.9 Å, Sc₂ at 1.5 Å (the cut goes through a plane of YO₃, and leaves it partly filled, with O₂)", "ZnPdF₆ ends, before relaxing and in one cell of its face, in F, F₂ at 1.2 Å, ZnPd at 1.7 Å, F₂ at 2.3 Å (the cut goes through a plane of F₂, and leaves it partly filled, with F)"], "other_endings": ["in the same DFT with YScO₃ ending in O₂, YO at 0.7 Å, Sc₂ at 1.4 Å, YO at 2.1 Å (the cut goes through a plane of YO₃, and leaves it partly filled, with O₂), which ranks 0.05 J/m² behind: valence offset −1.76 eV, conduction offset −4.16 eV, dipole +1.63 eV and work of separation 1.75 J/m², with a bare ionisation energy of 7.58 eV for YScO₃ and Zn–O nearest across (its joined cell's furthest atom, of F, moved 2.02 Å; less sure, for a rearranged joined cell and the start of a reaction or of mixing)"], "bonding": "shortest distance across 1.95 Å (Zn–O, the film's atom first); contacts within 1.17 times their covalent radii and 0.7 Å of both atoms' shortest: Zn–O 1.9 per nm² at 1.95 Å, Pd–O 1.9 per nm² at 1.97 Å, F–Sc 3.8 per nm² at 2.13–2.15 Å, F–Y 7.6 per nm² at 2.28–2.55 Å", "structure": {"cell_A": [[5.417, 0.0, 0.0], [0.0, 9.741, 0.0], [0.0, 0.0, 53.76]], "symbols": "Y O O O Sc Sc O Y O O O O Y O Sc Sc O Y O O O O Y O Sc Sc O Y O O O O Y O Sc Sc O Y O O O O Y O Sc Sc O Y O O O O Y O Sc Sc O Y O O O O Y O Sc Sc O Y O O O O Y O Sc Sc O O O Y F F F Zn Pd F F F F F F Zn Pd F F F F F F Zn Pd F F F F F F Zn Pd F F F F F F Zn Pd F F F F F F Zn Pd F F F F F F Zn Pd F F F F F F Zn Pd F F F F F F Zn Pd F F F F F F Zn Pd F F F F F F Zn Pd F F F F F F Zn Pd F F F", "substrate_atoms": 80, "positions_from_the_learned_potential_A": [[5.35, 0.51, 6.8], [0.87, 8.28, 6.88], [3.27, 0.29, 6.96], [4.7, 2.63, 7.3], [2.88, 2.09, 7.96], [0.09, 6.87, 7.99], [1.1, 0.92, 8.55], [2.49, 8.78, 8.67], [2.05, 3.75, 8.75], [4.57, 5.41, 9.08], [1.66, 6.72, 9.13], [4.66, 8.28, 9.19], [5.42, 3.35, 9.28], [3.74, 1.37, 9.62], [5.42, 0.3, 10.27], [2.77, 5.18, 10.05], [1.65, 8.97, 10.77], [0.11, 6.92, 11.05], [0.69, 2.08, 11.09], [3.75, 3.74, 11.27], [1.1, 4.94, 11.38], [3.41, 6.6, 11.58], [2.81, 1.74, 11.64], [4.37, 9.48, 11.91], [2.71, 8.38, 12.47], [0.0, 3.51, 12.47], [1.03, 7.31, 13.05], [2.61, 5.32, 13.33], [2.01, 0.43, 13.36], [4.39, 2.05, 13.58], [1.68, 3.3, 13.67], [4.71, 4.92, 13.89], [5.31, 0.02, 13.92], [3.73, 7.78, 14.2], [0.0, 6.71, 14.78], [2.71, 1.84, 14.78], [1.68, 5.63, 15.36], [0.1, 3.65, 15.65], [0.7, 8.49, 15.68], [3.73, 0.37, 15.89], [1.03, 1.62, 15.99], [3.41, 3.24, 16.21], [2.81, 8.09, 16.24], [4.39, 6.11, 16.52], [2.71, 5.03, 17.1], [0.0, 0.16, 17.1], [1.03, 3.95, 17.68], [2.61, 1.97, 17.96], [2.01, 6.82, 17.99], [4.39, 8.44, 18.21], [1.68, 9.68, 18.3], [4.71, 1.56, 18.52], [5.31, 6.41, 18.55], [3.73, 4.43, 18.83], [0.0, 3.35, 19.41], [2.71, 8.22, 19.41], [1.68, 2.28, 19.97], [0.1, 0.28, 20.31], [0.72, 5.12, 20.27], [3.82, 6.77, 20.45], [1.05, 8.01, 20.59], [3.38, 9.68, 20.77], [2.83, 4.8, 20.89], [4.36, 2.8, 21.13], [2.7, 1.7, 21.68], [0.06, 6.48, 21.81], [0.98, 0.75, 22.29], [2.69, 8.31, 22.5], [1.98, 3.44, 22.8], [4.37, 4.98, 22.78], [1.92, 6.23, 22.65], [4.76, 7.95, 22.96], [5.23, 2.96, 23.25], [3.89, 1.14, 23.32], [0.1, 9.48, 23.96], [2.75, 4.89, 23.99], [1.94, 9.02, 24.34], [0.56, 1.39, 25.2], [3.7, 3.51, 25.1], [2.84, 1.25, 25.19], [0.95, 9.19, 46.96], [0.1, 2.07, 45.8], [2.79, 2.73, 45.8], [3.88, 1.25, 45.08], [1.15, 8.48, 45.26], [4.91, 9.34, 44.74], [2.21, 0.27, 44.75], [1.37, 2.86, 43.45], [4.07, 2.0, 43.29], [3.31, 9.39, 42.15], [0.55, 0.37, 42.13], [1.6, 8.48, 41.6], [4.31, 1.19, 41.56], [2.65, 1.99, 41.02], [5.29, 2.74, 41.01], [4.55, 0.42, 39.82], [1.82, 9.25, 39.74], [1.08, 2.06, 38.55], [3.73, 2.81, 38.53], [4.78, 1.18, 37.99], [2.07, 8.49, 37.99], [0.41, 9.3, 37.44], [3.05, 0.31, 37.42], [2.31, 2.86, 36.24], [5.0, 1.94, 36.15], [4.26, 9.37, 34.96], [1.49, 0.38, 34.95], [2.53, 8.49, 34.4], [5.24, 1.18, 34.4], [3.58, 1.99, 33.85], [0.81, 2.74, 33.84], [0.07, 0.42, 32.65], [2.75, 9.25, 32.57], [2.02, 2.06, 31.38], [4.66, 2.81, 31.36], [0.28, 1.17, 30.88], [3.0, 8.49, 30.83], [1.33, 9.28, 30.27], [3.98, 0.3, 30.23], [3.26, 2.99, 29.01], [0.64, 1.75, 29.07], [5.19, 9.34, 27.79], [2.32, 0.29, 27.25], [3.56, 8.3, 27.26], [0.59, 1.25, 27.2], [4.2, 1.89, 27.08], [1.72, 2.81, 26.78], [4.19, 9.2, 25.56], [0.95, 4.32, 46.96], [0.1, 6.95, 45.8], [2.79, 7.6, 45.8], [3.88, 6.12, 45.08], [1.15, 3.61, 45.26], [4.91, 4.47, 44.74], [2.21, 5.14, 44.75], [1.37, 7.73, 43.45], [4.07, 6.87, 43.29], [3.31, 4.52, 42.15], [0.55, 5.24, 42.13], [1.6, 3.6, 41.6], [4.31, 6.06, 41.56], [2.65, 6.86, 41.02], [5.29, 7.61, 41.01], [4.55, 5.3, 39.82], [1.82, 4.37, 39.74], [1.08, 6.93, 38.55], [3.73, 7.68, 38.53], [4.78, 6.05, 37.99], [2.07, 3.62, 37.99], [0.41, 4.43, 37.44], [3.05, 5.18, 37.42], [2.31, 7.73, 36.24], [5.0, 6.81, 36.15], [4.26, 4.5, 34.96], [1.49, 5.25, 34.95], [2.53, 3.62, 34.4], [5.24, 6.05, 34.4], [3.58, 6.86, 33.85], [0.81, 7.61, 33.84], [0.07, 5.3, 32.65], [2.75, 4.37, 32.57], [2.02, 6.93, 31.38], [4.66, 7.68, 31.36], [0.3, 6.06, 30.84], [3.0, 3.64, 30.81], [1.35, 4.47, 30.24], [4.01, 5.19, 30.25], [3.2, 7.71, 29.05], [0.48, 6.79, 28.84], [5.26, 4.45, 27.75], [2.52, 5.33, 27.74], [3.54, 3.79, 27.09], [0.82, 5.99, 27.14], [4.55, 6.69, 26.48], [1.84, 7.49, 26.51], [1.15, 5.16, 25.36]], "relaxed_positions_A": [[5.35, 0.51, 6.8], [0.87, 8.28, 6.88], [3.27, 0.29, 6.96], [4.7, 2.63, 7.3], [2.88, 2.09, 7.96], [0.09, 6.87, 7.99], [1.1, 0.92, 8.55], [2.49, 8.78, 8.67], [2.05, 3.75, 8.75], [4.57, 5.41, 9.08], [1.66, 6.72, 9.13], [4.66, 8.28, 9.19], [5.42, 3.35, 9.28], [3.74, 1.37, 9.62], [5.42, 0.3, 10.27], [2.77, 5.18, 10.05], [1.65, 8.97, 10.77], [0.11, 6.92, 11.05], [0.69, 2.08, 11.09], [3.75, 3.74, 11.27], [1.1, 4.94, 11.38], [3.41, 6.6, 11.58], [2.81, 1.74, 11.64], [4.37, 9.48, 11.91], [2.71, 8.38, 12.47], [0.0, 3.51, 12.47], [1.03, 7.31, 13.05], [2.61, 5.32, 13.33], [2.01, 0.43, 13.36], [4.39, 2.05, 13.58], [1.68, 3.3, 13.67], [4.71, 4.92, 13.89], [5.31, 0.02, 13.92], [3.73, 7.78, 14.2], [0.0, 6.71, 14.78], [2.71, 1.84, 14.78], [1.68, 5.63, 15.36], [0.1, 3.65, 15.65], [0.7, 8.49, 15.68], [3.73, 0.37, 15.89], [1.03, 1.62, 15.99], [3.41, 3.24, 16.21], [2.81, 8.09, 16.24], [4.39, 6.11, 16.52], [2.71, 5.03, 17.1], [0.0, 0.16, 17.1], [1.03, 3.95, 17.68], [2.61, 1.97, 17.96], [2.01, 6.82, 17.99], [4.39, 8.44, 18.21], [1.68, 9.68, 18.3], [4.71, 1.56, 18.52], [5.31, 6.41, 18.55], [3.73, 4.43, 18.83], [0.0, 3.35, 19.41], [2.71, 8.22, 19.41], [1.67, 2.28, 20.0], [0.1, 0.27, 20.27], [0.71, 5.11, 20.3], [3.8, 6.77, 20.5], [1.05, 8.0, 20.63], [3.39, 9.66, 20.79], [2.82, 4.77, 20.86], [4.35, 2.78, 21.14], [2.7, 1.67, 21.67], [0.05, 6.47, 21.81], [0.98, 0.73, 22.32], [2.69, 8.27, 22.48], [1.98, 3.39, 22.84], [4.36, 4.95, 22.77], [1.9, 6.21, 22.67], [4.74, 7.9, 23.04], [5.23, 2.94, 23.2], [3.9, 1.12, 23.34], [0.09, 9.46, 23.95], [2.75, 4.89, 23.96], [1.95, 9.01, 24.36], [0.56, 1.35, 25.24], [3.7, 3.51, 25.11], [2.83, 1.26, 25.16], [0.97, 9.21, 46.97], [0.11, 2.09, 45.8], [2.81, 2.75, 45.81], [3.9, 1.27, 45.08], [1.17, 8.5, 45.26], [4.93, 9.36, 44.74], [2.23, 0.29, 44.75], [1.39, 2.88, 43.45], [4.09, 2.02, 43.29], [3.32, 9.41, 42.15], [0.56, 0.39, 42.13], [1.61, 8.49, 41.61], [4.33, 1.21, 41.56], [2.67, 2.01, 41.02], [5.31, 2.76, 41.01], [4.57, 0.44, 39.82], [1.84, 9.26, 39.74], [1.1, 2.08, 38.55], [3.74, 2.83, 38.54], [4.79, 1.2, 37.99], [2.08, 8.51, 37.99], [0.42, 9.32, 37.44], [3.06, 0.33, 37.43], [2.33, 2.88, 36.24], [5.01, 1.96, 36.16], [4.28, 9.39, 34.96], [1.5, 0.4, 34.95], [2.55, 8.51, 34.41], [5.26, 1.2, 34.4], [3.6, 2.01, 33.85], [0.82, 2.76, 33.84], [0.09, 0.44, 32.65], [2.77, 9.26, 32.57], [2.03, 2.08, 31.38], [4.68, 2.83, 31.37], [0.3, 1.19, 30.87], [3.01, 8.5, 30.83], [1.36, 9.28, 30.28], [3.98, 0.32, 30.26], [3.26, 3.0, 29.04], [0.66, 1.81, 29.1], [5.2, 9.38, 27.83], [2.32, 0.36, 27.29], [3.58, 8.33, 27.23], [0.6, 1.28, 27.22], [4.24, 1.93, 27.09], [1.69, 2.84, 26.8], [4.19, 9.22, 25.6], [0.97, 4.34, 46.97], [0.11, 6.96, 45.8], [2.81, 7.62, 45.81], [3.9, 6.14, 45.08], [1.17, 3.63, 45.26], [4.93, 4.49, 44.74], [2.23, 5.16, 44.75], [1.39, 7.75, 43.45], [4.09, 6.89, 43.29], [3.32, 4.54, 42.15], [0.56, 5.26, 42.13], [1.61, 3.62, 41.61], [4.33, 6.08, 41.56], [2.67, 6.88, 41.02], [5.31, 7.63, 41.01], [4.57, 5.31, 39.82], [1.84, 4.39, 39.74], [1.1, 6.95, 38.55], [3.74, 7.7, 38.54], [4.79, 6.07, 37.99], [2.08, 3.64, 37.99], [0.42, 4.45, 37.44], [3.06, 5.2, 37.43], [2.33, 7.75, 36.24], [5.01, 6.83, 36.16], [4.28, 4.52, 34.96], [1.5, 5.27, 34.95], [2.55, 3.64, 34.41], [5.26, 6.07, 34.4], [3.6, 6.88, 33.85], [0.82, 7.63, 33.84], [0.09, 5.31, 32.65], [2.77, 4.39, 32.57], [2.03, 6.95, 31.38], [4.68, 7.7, 31.37], [0.31, 6.08, 30.82], [3.02, 3.65, 30.81], [1.37, 4.47, 30.26], [4.01, 5.21, 30.27], [3.22, 7.75, 29.06], [0.5, 6.8, 28.89], [5.27, 4.47, 27.78], [2.53, 5.33, 27.8], [3.56, 3.83, 27.03], [0.85, 6.01, 27.18], [4.58, 6.7, 26.53], [1.84, 7.54, 26.55], [1.21, 5.23, 25.43]], "largest_force_eV_per_A": 0.058}, "notes_on_the_results": {"warnings": ["YScO₃'s bare levels, and so the dipole, are those of its partly filled plane, and may be far from a real surface's. So may the line-up, where the crystals hardly bond.", "ZnPdF₆'s bare levels, and so the dipole, are those of its partly filled plane, and may be far from a real surface's. So may the line-up, where the crystals hardly bond.", "The joined cell has rearranged, moving an atom of F in ZnPdF₆ by 2.5 Å, and another search could end elsewhere.", "The crystals have begun to react or mix, and the values include that. These atoms have lost at least half of their shortest bonds to their own crystal, and are bonded to the other: 1 F of ZnPdF₆ (from Pd to Sc)."]}, "run_times": ["structure search with the learned potential PET-MAD and D3 (176 atoms): 604 s on 16 vCPUs (AMD EPYC).", "r²SCAN+rVV10 potentials and edges of a bulk crystal in our DFT code, 2 runs (8 to 20 atoms): 8 to 13 s each on 16 vCPUs (AMD EPYC).", "HSE06 band edges of a bulk crystal in our DFT code (20 atoms): 14 s on 60 vCPUs (AMD EPYC).", "HSE06 band edges of a bulk crystal in our DFT code (8 atoms): 15 s on 16 vCPUs (AMD EPYC).", "r²SCAN+rVV10 relaxation of a slab in our DFT code, 5 runs (80 to 176 atoms): 62 to 565 s each on 16 vCPUs (AMD EPYC).", "r²SCAN+rVV10 single point of a slab in our DFT code, 5 runs (80 to 176 atoms): 41 to 469 s each on 16 vCPUs (AMD EPYC, Intel Xeon)."]}